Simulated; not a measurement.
{"formula": "FrBe4As3", "space_group": "P4/mmm", "property": "relaxed structure and formation energy", "method": {"name": "r²SCAN", "program": "dft", "known_error": "On compounds other than oxides and halides in our tests, it missed measured formation enthalpies by 0.06 eV per atom and volumes by 1.6% on average."}, "notes": ["A learned potential took the relaxation's first steps, and DFT finished it. No distortion of lower symmetry was looked for, except any that an order of spins or orbitals brings, so the crystal may be unstable against one.", "The values with spin–orbit coupling rest on a further run, with no atom moved. All the others leave it out.", "The hull is built from a list of measured and predicted phases of these elements, in the same method. Most of those were relaxed by a learned potential and then loosely by DFT, which in a few left the potential's cell as it was.", "A label such as As1 counts that element's sites, in the structure's order.", "Our list of phases has no other structure of this formula, so none was compared.", "Nearly all the compounds of Fr from which the hull is built are copies of like elements' compounds, so a missing competing phase is likelier than usual.", "Francium has no stable isotope, so this crystal is radioactive.", "With spin–orbit coupling a gap in r²SCAN is usually too narrow, so it needn't be nearer the real one than the gap without."], "structure": {"cell": {"a": 3.822, "c": 10.551}, "sites": [["Fr", "1a", 0, 0, 0], ["Be", "4i", 0, 0.5, 0.3614], ["As", "1b", 0, 0, 0.5], ["As", "2h", 0.5, 0.5, 0.2473]], "relaxed_in": "r²SCAN", "before_relaxation": {"source": "a guess, made by putting other elements into another crystal's structure, with its cell estimated from like compounds, by learned potentials and a fit to DFT's volumes", "space_group": "P4/mmm", "cell": {"a": 3.82, "c": 10.452}, "sites": [["Fr", "1a", 0, 0, 0], ["Be", "4i", 0, 0.5, 0.3584], ["As", "1b", 0, 0, 0.5], ["As", "2h", 0.5, 0.5, 0.2418]]}}, "values": {"formation_energy_eV_per_atom": -0.325, "energy_above_hull_meV_per_atom": 0, "band_gap_eV": 0.96, "gap_is_direct": false, "least_direct_gap_eV": 1.12, "density_g_per_cm3": 5.21, "volume_Å3_per_atom": 19.26, "magnetic_order": "none", "formation_energy_with_spin_orbit_eV_per_atom": -0.326, "band_gap_with_spin_orbit_eV": 0.84, "least_direct_gap_with_spin_orbit_eV": 1.0, "dimensions_of_bonding": 3, "is_polar": false, "nearest_neighbours_Å": {"Be–As": 2.26, "Fr–As": 3.76}, "neighbours": {"Fr": "8 As at 3.76 Å [distorted FrAs₈ cube]", "Be": "4 As (2 at 2.26 and 2 at 2.41 Å) [BeAs₄ tetrahedron, angles 105 to 116°]", "As1": "8 Be at 2.41 Å", "As2": "4 Be at 2.26 Å and 4 Fr at 3.76 Å"}, "shortest_distances_of_other_pairs_Å": {"Be–Be": 2.7, "Fr–Fr": 3.82}, "lowest_mixture_of_other_formulas": [{"formula": "Be3As2", "space_group": "P-42_1m", "share_of_atoms": 0.625, "formation_energy_eV_per_atom": -0.183, "structure_is_from": "our own calculations"}, {"formula": "FrBeAs", "space_group": "C2/m", "share_of_atoms": 0.375, "formation_energy_eV_per_atom": -0.519, "structure_is_by_analogy": true}], "energy_above_that_mixture_meV_per_atom": -16}, "notes_on_the_results": {"notes": ["Through its 4 As, Be shares edges with 5 Be, and corners with 10 Be (Be–As–Be 105 to 180°). That count leaves out Fr.", "The formation energy is relative to bcc Fr (a calculated form, as the solid has never been made), hcp Be and black As (not its usual form).", "The relaxed crystal is itself among the listed phases, one built by analogy with a form of CsZn₄As₃.", "No moments survive from a start with parallel spins.", "The band gap is indirect, from Γ to M. The least direct gap lies at Γ.", "At its size, the gap in r²SCAN is typically 20 to 40% too narrow, by our tests, and can be under half the real one."]}, "run_times": {"relaxation_and_ground_state": ["The learned potential PET-MAD, first guess at the structure, which DFT may not use (8 atoms): 11 s on 4 vCPUs (Intel Xeon).", "r²SCAN single point, 3 runs (8 atoms): from 12 s (100 k-points) to 21 s (72 k-points, spin-polarised) on 4 vCPUs (Intel Xeon), summing to 51 s.", "r²SCAN relaxation, 2 runs (8 atoms): 26 s (128 k-points, 3 steps) and 32 s (72 k-points, 5 steps) on 4 vCPUs (Intel Xeon).", "r²SCAN single point with band energies, 2 runs (8 atoms, 128 k-points): 17 s (bands at 12 k-points) and 29 s (bands at 102 k-points) on 4 vCPUs (Intel Xeon).", "r²SCAN+SOC single point with band energies (8 atoms, 100 k-points, bands at 9 k-points): 73 s on 4 vCPUs (Intel Xeon).", "r²SCAN+SOC single point with band energies (8 atoms, 100 k-points, with a search for the band edges over many further k-points): 30 s on 16 vCPUs (AMD EPYC).", "Together these used 24 vCPU-minutes."]}}